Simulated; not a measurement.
{"series": "The size of an interstitial O in crystals with a gap, at the charge +2", "what_changes": "the host", "about": "These values are gathered from the members' own records, and the series may have further members that aren't given here. A pair of members is compared in the methods that have both. The methods disagree on it if two put it in opposite orders, each by more than any stated margin, and it's otherwise too close to tell if one is within that margin. Signs are counted likewise. A percentage is null where the mean size is within the margin. Agreement between methods doesn't show that they're right.", "quantities": [{"quantity": "the relaxation volume with the Fermi level tied to the conduction band's edge, in Å³", "methods_and_checks": ["Plane-wave PAW DFT, from supercells' stresses, with each method on its own lattice. Against measurements, and as a share of their mean size, HSE06 missed the volumes of 12 dopants in Si, Ge, GaAs and diamond by 20% on average, the pressure shifts of 16 levels in Si, Ge, GaAs and InP by 19%, and the traceless dipoles of 6 defects in Si and diamond by 26%, with every clear sign right. Most of those levels' shifts are largely the band's own. No other host was checked, and so no oxide or nitride."], "members": [{"member": "bixbyite In2O3", "HSE06": 23.4, "DD-r²SCAN": 22.2, "r²SCAN": 22.4}, {"member": "monoclinic ZrO2", "HSE06": 3.7, "DD-r²SCAN": 3.8, "r²SCAN": 4.0}, {"member": "rutile SnO2", "HSE06": 25.7, "DD-r²SCAN": 24.5, "r²SCAN": 24.9}], "agreement": {"margin": 0.7, "all methods": {"on_each_member's_sign": {"agree": 3, "disagree": 0}, "on_each_pair's_order": {"agree": 3, "disagree": 0}}, "DD-r²SCAN against HSE06": {"on_each_member's_sign": {"agree": 3, "disagree": 0}, "on_each_pair's_order": {"agree": 3, "disagree": 0}, "mean_difference": -0.767, "mean_absolute_difference_as_percent_of_the_mean_size": 4.7, "mean_absolute_difference_in_changes_between_members_as_percent_of_their_mean_size": 5.9}, "r²SCAN against HSE06": {"on_each_member's_sign": {"agree": 3, "disagree": 0}, "on_each_pair's_order": {"agree": 3, "disagree": 0}, "mean_difference": -0.5, "mean_absolute_difference_as_percent_of_the_mean_size": 4.0, "mean_absolute_difference_in_changes_between_members_as_percent_of_their_mean_size": 5.9}}}]}